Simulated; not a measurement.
{"formula": "La21Co8Sn7C12", "space_group": "Fm-3m", "property": "Bader charges", "method": {"name": "r²SCAN, with Bader's analysis of the density", "program": "our DFT code", "known_error": "In our tests on over 100 crystals, our DFT code's and VASP's mean charges of an element differed by 0.01 e in the median, and by about 0.3 e at most, in perchlorates, where our DFT code's match a calculation with all the electrons."}, "notes": ["Sites are numbered by element in the order of the structure's list, and are given only where an element's atoms differ by 0.05 e or more.", "A Bader charge is not an oxidation state: in a salt it's usually smaller, and in an alloy it also counts how the atoms share the space.", "Our own script averages the atoms' charges, and gives any maximum of the density on a bond between two like atoms of a non-metal or metalloid to those atoms.", "Electrons between the atoms, as in an electride, count as an atom's unless the density has a maximum there.", "The values leave out spin–orbit coupling."], "caution": "The crystal's structure or ground state is in some doubt; see the notes after the results.", "structure": {"cell": {"a": 16.461}, "sites": [["La", "4a", 0, 0, 0], ["La", "32f", 0.1349, 0.1349, 0.1349], ["La", "48i", 0.5, 0.1694, 0.1694], ["Co", "32f", 0.3071, 0.3071, 0.3071], ["Sn", "4b", 0.5, 0.5, 0.5], ["Sn", "24e", 0.2099, 0, 0], ["C", "48g", 0.1137, 0.25, 0.25]], "relaxed_in": "r²SCAN", "starting_structure": "a guess, made by putting other elements into another crystal's structure, and relaxing or resizing it with learned potentials"}, "values": {"mean_charges_e": {"La": 1.44, "Co": 0.12, "Sn": -1.98, "C": -1.45}, "charges_of_unlike_sites_e": {"La1": 1.32, "La2": 1.49, "La3": 1.42, "Sn1": -1.9, "Sn2": -1.99}, "mean_basin_volumes_Å3": {"La": 24.5, "Co": 13.9, "Sn": 45.2, "C": 14.4}}, "ground_state": {"method": "r²SCAN", "program": "our DFT code", "energy_above_hull_meV_per_atom": 0, "magnetic_order": "ferromagnetic"}, "notes_on_the_results": {"notes": ["The remaining notes are on the crystal's structure and ground state.", "DFT often gives a metal weak moments that the real one lacks, so this one's may not be real."]}, "run_times": {"this_property": ["Our DFT code, r²SCAN single point with Bader charges (48 atoms, 108 k-points, spin-polarised): 4.8 min on 16 vCPUs (Intel Xeon)."]}}